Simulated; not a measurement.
{"material": "Pnnm OsSb₂(101) on Cmc2₁ Ag₂GeS₃(100)", "family": "junctions of semiconductors and insulators", "design": {"substrate": "Ag2GeS3", "film": "OsSb2", "fit": 1}, "method": "One abrupt interface between two stoichiometric slabs in vacuum, at 0 K, with the film strained to the substrate. Indices are on the axes of each space group's standard setting. Each crystal was relaxed beforehand in r²SCAN+rVV10 in VASP. The learned potential PET-MAD ranked its faces and endings, and with D3 chose the arrangement, and but for magnetic metals and some other magnets set the film's thinning and inner displacements and each slab's far face, which DFT holds as they are. r²SCAN+rVV10 in our DFT code (PAW, 480 eV, dipole correction) relaxed up to 6 Å on each side of the interface, and the same atoms of each slab alone, for up to three pairs of endings. The values are those of the pair with the highest work of separation less the cost of its two cuts, which is the potential's less what the bare slabs gain in DFT. Band edges are those of the unstrained bulk crystals in HSE06, plus any spin–orbit shift from r²SCAN in VASP, lined up by the atoms' potentials in each slab's middle, and followed to the interface along any field there.", "check_against_measurements": {"summary": "The valence offsets were compared with published measurements on 103 pairs, whatever face was measured, and the conduction offsets on 40, many of them derived from measured gaps. They were 0.91 and 0.93 eV off (root mean square). Half of the valence offsets were within 0.38 eV, but 19 missed by over 1 eV, and the worst by 3.9 eV. Sorted afterwards, those with a face that is said to be made neutral by a partly filled plane, or with a warning of a field, did no better than predicting no change, and those with a gap of over 6 eV were about 1.2 eV off. The work and the dipole are unchecked. About a fifth of the library was added after this comparison: most of its magnets, ordered alloys and semimetals, every crystal of over 24 atoms, and those with Pr, Nd or a noble gas.", "properties": {"valence offset": {"bar": "missed, with a mean error in a change of 0.92 eV, against a bar of 0.35 and 1.76 for predicting no change", "least_change_taken_as_resolved": "0.95 eV"}, "conduction offset": {"bar": "missed, with a mean error in a change of 0.70 eV, against a bar of 0.35 and 1.42 for predicting no change", "least_change_taken_as_resolved": "0.95 eV"}}}, "warnings": ["Nothing tests how far the two crystals would react in time, or whether this interface could be grown. Other faces, endings or oxygen contents can give very different values."], "caution": "Some of these results are doubtful; see the notes after them.", "substrate": {"formula": "Ag2GeS3", "space_group": "Cmc2_1", "lattice_lengths_A": [11.71, 6.995, 6.43], "face": "(100)", "cells_in_the_ending": 1, "outer_planes_before_relaxing": "Ag₂S₂, Ge₂S₂ at 1.8 Å", "on_the_relaxed_bare_face": "each element's outermost atom lies at a depth of 0.0 Å for S, 0.7 Å for Ag and 1.9 Å for Ge", "hse06_gap_eV": 1.62, "r2scan_rvv10_gap_without_spin_orbit_coupling_eV": 0.92, "spin_orbit_coupling_included": true, "bare_ionisation_energy_eV": 6.19, "bare_electron_affinity_eV": 4.57}, "film": {"formula": "OsSb2", "space_group": "Pnnm", "lattice_lengths_A": [5.95, 6.703, 3.226], "face": "(101)", "cells_in_the_ending": 1, "outer_planes_before_relaxing": "Sb₂, Os₂ at 0.5 Å, Sb₂ at 1.0 Å, Sb₂ at 2.8 Å", "on_the_relaxed_bare_face": "each element's outermost atom lies at a depth of 0.0 Å for Sb and 0.6 Å for Os", "note": "The lattice lengths are the unstrained crystal's, and the bare levels the strained film's.", "hse06_gap_eV": 0.88, "r2scan_rvv10_gap_without_spin_orbit_coupling_eV": 0.51, "spin_orbit_coupling_included": true, "bare_ionisation_energy_eV": 5.12, "bare_electron_affinity_eV": 4.24}, "fit": "1 cell of OsSb₂(101) on 1 of Ag₂GeS₃(100), with [010] along [001], in 45.0 Å² and 96 atoms; the film is strained by +3.4% and −4.1% in the plane and +0.4% along its normal", "values": {"valence_offset_eV": 1.05, "conduction_offset_eV": 0.31, "work_of_separation_J_per_m2": 0.71, "shortest_distance_across_A": 2.43, "interface_dipole_eV": -0.02, "alignment": "staggered (type II), with the lower conduction edge in Ag₂GeS₃ and the higher valence edge in OsSb₂"}, "standard_errors": {}, "definitions": {"valence_offset_eV": "The film's valence edge less the substrate's.", "conduction_offset_eV": "The film's conduction edge less the substrate's.", "work_of_separation_J_per_m2": "The energy to part the interface into two relaxed slabs, with the film still strained.", "shortest_distance_across_A": "The shortest distance between an atom of the substrate and one of the film.", "interface_dipole_eV": "How far joining raises the film's levels against the substrate's, from where a common vacuum level puts them."}, "search": ["the learned potential PET-MAD, with D3's dispersion, relaxed 32 placings, and has a work of separation of 0.90 J/m² for this one", "Ag₂GeS₃ ends, before relaxing and in one cell of its face, in Ag₂S₂, Ge₂S₂ at 1.8 Å", "OsSb₂ ends, before relaxing and in one cell of its face, in Sb₂, Os₂ at 0.5 Å, Sb₂ at 1.0 Å, Sb₂ at 2.8 Å"], "other_endings": [], "bonding": "shortest distance across 2.43 Å (Os–S, the film's atom first); contacts within 1.17 times their covalent radii and 0.7 Å of both atoms' shortest: Os–S 4.4 per nm² at 2.43–2.53 Å, Sb–Ag 4.4 per nm² at 2.78–2.89 Å", "structure": {"cell_A": [[6.43, 0.0, 0.0], [0.0, 6.995, 0.0], [0.0, 0.0, 57.6]], "symbols": "S S Ag Ag Ge Ge S S Ag Ag S S S S Ag Ag Ge Ge S S Ag Ag S S S S Ag Ag Ge Ge S S Ag Ag S S S S Ag Ag Ge Ge S S Ag Ag S S Sb Sb Os Os Sb Sb Sb Sb Os Os Sb Sb Sb Sb Os Os Sb Sb Sb Sb Os Os Sb Sb Sb Sb Os Os Sb Sb Sb Sb Os Os Sb Sb Sb Sb Os Os Sb Sb Sb Sb Os Os Sb Sb", "substrate_atoms": 48, "positions_from_the_learned_potential_A": [[0.73, 2.04, 6.76], [3.94, 4.96, 6.76], [3.02, 2.77, 7.41], [6.22, 4.23, 7.41], [3.42, 5.89, 8.64], [0.21, 1.11, 8.64], [1.1, 6.01, 8.71], [4.32, 0.99, 8.71], [0.01, 4.48, 10.49], [3.22, 2.52, 10.49], [3.96, 4.89, 10.51], [0.74, 2.11, 10.51], [0.72, 5.64, 12.68], [3.93, 1.36, 12.68], [3.21, 5.96, 12.72], [6.42, 1.04, 12.72], [3.4, 2.38, 14.52], [0.18, 4.62, 14.52], [1.06, 2.51, 14.52], [4.28, 4.49, 14.52], [6.42, 1.04, 16.33], [3.21, 5.96, 16.33], [3.93, 1.36, 16.37], [0.72, 5.64, 16.37], [0.72, 2.14, 18.53], [3.93, 4.86, 18.53], [3.21, 2.46, 18.58], [6.42, 4.53, 18.58], [3.4, 5.87, 20.38], [0.18, 1.12, 20.38], [1.06, 6.01, 20.38], [4.28, 0.99, 20.38], [6.42, 4.53, 22.18], [3.21, 2.46, 22.18], [3.93, 4.86, 22.22], [0.72, 2.14, 22.22], [0.61, 5.68, 24.42], [3.87, 1.32, 24.46], [3.06, 5.99, 24.33], [6.32, 1.02, 24.34], [3.35, 2.37, 26.3], [0.04, 4.61, 26.23], [1.09, 2.61, 25.95], [4.19, 4.44, 26.02], [6.42, 1.17, 27.55], [3.01, 6.04, 27.56], [4.01, 1.33, 28.19], [0.45, 5.77, 28.07], [5.93, 6.08, 50.84], [4.53, 2.59, 50.84], [3.69, 4.98, 50.23], [0.34, 1.48, 50.23], [1.3, 3.92, 50.03], [2.73, 0.43, 50.02], [5.96, 0.62, 47.99], [4.51, 4.12, 47.99], [3.61, 6.61, 47.48], [0.42, 3.11, 47.48], [1.28, 5.55, 47.02], [2.75, 2.06, 47.03], [5.96, 2.19, 45.17], [4.51, 5.69, 45.17], [3.62, 1.16, 44.67], [0.41, 4.66, 44.66], [1.29, 0.14, 44.15], [2.74, 3.64, 44.16], [5.96, 3.77, 42.33], [4.51, 0.29, 42.32], [3.62, 2.75, 41.82], [0.41, 6.25, 41.82], [1.29, 1.73, 41.31], [2.74, 5.23, 41.31], [5.96, 5.36, 39.48], [4.51, 1.88, 39.48], [3.62, 4.34, 38.97], [0.41, 0.84, 38.97], [1.29, 3.32, 38.46], [2.74, 6.82, 38.46], [5.96, 6.95, 36.63], [4.51, 3.46, 36.63], [3.62, 5.93, 36.13], [0.41, 2.43, 36.12], [1.29, 4.91, 35.61], [2.74, 1.41, 35.62], [5.97, 1.51, 33.79], [4.5, 5.01, 33.8], [3.64, 0.48, 33.29], [0.39, 3.97, 33.31], [1.29, 6.43, 32.76], [2.74, 2.96, 32.77], [5.93, 3.11, 30.89], [4.52, 6.53, 30.93], [3.6, 1.98, 30.48], [0.46, 5.5, 30.5], [1.21, 1.08, 30.03], [2.82, 4.48, 29.94]], "relaxed_positions_A": [[0.73, 2.04, 6.76], [3.94, 4.96, 6.76], [3.02, 2.77, 7.41], [6.22, 4.23, 7.41], [3.42, 5.89, 8.64], [0.21, 1.11, 8.64], [1.1, 6.01, 8.71], [4.32, 0.99, 8.71], [0.01, 4.48, 10.49], [3.22, 2.52, 10.49], [3.96, 4.89, 10.51], [0.74, 2.11, 10.51], [0.72, 5.64, 12.68], [3.93, 1.36, 12.68], [3.21, 5.96, 12.72], [6.42, 1.04, 12.72], [3.4, 2.38, 14.52], [0.18, 4.62, 14.52], [1.06, 2.51, 14.52], [4.28, 4.49, 14.52], [6.42, 1.04, 16.33], [3.21, 5.96, 16.33], [3.93, 1.36, 16.37], [0.72, 5.64, 16.37], [0.72, 2.14, 18.53], [3.93, 4.86, 18.53], [3.21, 2.46, 18.58], [6.42, 4.53, 18.58], [3.4, 5.87, 20.38], [0.18, 1.12, 20.38], [1.06, 6.01, 20.38], [4.28, 0.99, 20.38], [6.42, 4.53, 22.18], [3.21, 2.46, 22.18], [3.93, 4.86, 22.22], [0.72, 2.14, 22.22], [0.61, 5.66, 24.4], [3.87, 1.34, 24.45], [3.05, 6.01, 24.34], [6.31, 1.0, 24.37], [3.37, 2.38, 26.32], [0.06, 4.61, 26.25], [1.11, 2.61, 25.9], [4.19, 4.46, 26.02], [6.45, 1.22, 27.54], [3.07, 6.05, 27.57], [4.05, 1.33, 28.19], [0.53, 5.78, 28.08], [5.93, 6.09, 50.86], [4.53, 2.6, 50.86], [3.69, 4.99, 50.25], [0.34, 1.49, 50.25], [1.3, 3.94, 50.04], [2.73, 0.44, 50.04], [5.96, 0.63, 48.0], [4.51, 4.14, 48.01], [3.61, 6.62, 47.5], [0.42, 3.12, 47.5], [1.28, 5.57, 47.04], [2.75, 2.07, 47.04], [5.96, 2.2, 45.19], [4.51, 5.71, 45.19], [3.62, 1.17, 44.68], [0.41, 4.68, 44.68], [1.29, 0.15, 44.17], [2.74, 3.66, 44.17], [5.96, 3.79, 42.34], [4.51, 0.3, 42.34], [3.62, 2.76, 41.84], [0.41, 6.26, 41.83], [1.29, 1.74, 41.32], [2.74, 5.24, 41.33], [5.96, 5.38, 39.5], [4.51, 1.89, 39.49], [3.62, 4.35, 38.99], [0.41, 0.86, 38.99], [1.29, 3.33, 38.48], [2.74, 6.83, 38.48], [5.96, 6.96, 36.65], [4.51, 3.48, 36.65], [3.62, 5.94, 36.14], [0.41, 2.45, 36.14], [1.29, 4.92, 35.63], [2.74, 1.43, 35.63], [5.96, 1.53, 33.81], [4.5, 5.02, 33.81], [3.63, 0.5, 33.31], [0.39, 3.98, 33.31], [1.29, 6.48, 32.81], [2.73, 2.97, 32.78], [5.92, 3.09, 30.93], [4.53, 6.55, 30.96], [3.59, 1.96, 30.48], [0.45, 5.47, 30.59], [1.21, 1.04, 30.04], [2.78, 4.48, 29.98]], "largest_force_eV_per_A": 0.066}, "notes_on_the_results": {"warnings": ["Alone, the slab of OsSb₂ has states deep in its gap, as a face that isn't fully reconstructed does. Its bare levels, the dipole and the work may therefore be far from a real surface's, and so may the line-up where the crystals hardly bond."]}, "run_times": ["structure search with the learned potential PET-MAD and D3 (96 atoms): 149 s on 16 vCPUs (AMD EPYC).", "r²SCAN+rVV10 potentials and edges of a bulk crystal in our DFT code, 2 runs (6 to 12 atoms): 4 to 7 s each on 16 vCPUs (AMD EPYC).", "HSE06 band edges of a bulk crystal in our DFT code, 2 runs (6 to 12 atoms): 11 to 14 s each on 16 vCPUs (AMD EPYC).", "r²SCAN+rVV10 relaxation of a slab in our DFT code, 3 runs (48 to 96 atoms): 55 to 451 s each on 16 vCPUs (AMD EPYC, Intel Xeon).", "r²SCAN+rVV10 single point of a slab in our DFT code, 3 runs (48 to 96 atoms): 37 to 252 s each on 16 vCPUs (AMD EPYC, Intel Xeon)."]}